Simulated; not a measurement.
{"series": "Diffusion of Ti along grain boundaries of Pt (fcc)", "what_changes": "the boundary", "about": "These values are gathered from the members' own records, and the series may have further members that aren't given here. A pair of members is compared in the methods that have both. The methods disagree on it if two put it in opposite orders, each by more than any stated margin, and it's otherwise too close to tell if one is within that margin. Signs are counted likewise. A percentage is null where the mean size is within the margin. Agreement between methods doesn't show that they're right.", "quantities": [{"quantity": "activation energy in the easiest direction, in eV", "methods_and_checks": ["Each activation energy counts from the lowest state in its own cell, so a boundary that binds the mover can have a higher one than the crystal and still carry more. H, B, C, N and O were made to travel only as interstitials. This sort missed its lab check, of activation energies in metals. Differences between guests in one metal were off by 0.41 eV, or 148% of their measured size. Differences between metals' self-diffusion were off by 0.50 eV, or 54% of their measured size. Most guests' measurements are of the triple product, which includes segregation, and were compared with the route's top over the guest in the perfect crystal. The median of three of our higher-energy boundaries stood for a polycrystal. Each was taken in its easiest direction, though a real polycrystal needs the harder ones too."]}, {"quantity": "segregation energy of the lowest state, in eV (negative where it's bound)", "methods_and_checks": ["Each activation energy counts from the lowest state in its own cell, so a boundary that binds the mover can have a higher one than the crystal and still carry more. H, B, C, N and O were made to travel only as interstitials. This sort missed its lab check, of activation energies in metals. Differences between guests in one metal were off by 0.41 eV, or 148% of their measured size. Differences between metals' self-diffusion were off by 0.50 eV, or 54% of their measured size. Most guests' measurements are of the triple product, which includes segregation, and were compared with the route's top over the guest in the perfect crystal. The median of three of our higher-energy boundaries stood for a polycrystal. Each was taken in its easiest direction, though a real polycrystal needs the harder ones too."]}, {"quantity": "activation energy in the easiest direction less the perfect crystal's, in eV", "methods_and_checks": ["Each activation energy counts from the lowest state in its own cell, so a boundary that binds the mover can have a higher one than the crystal and still carry more. H, B, C, N and O were made to travel only as interstitials. This sort missed its lab check, of activation energies in metals. Differences between guests in one metal were off by 0.41 eV, or 148% of their measured size. Differences between metals' self-diffusion were off by 0.50 eV, or 54% of their measured size. Most guests' measurements are of the triple product, which includes segregation, and were compared with the route's top over the guest in the perfect crystal. The median of three of our higher-energy boundaries stood for a polycrystal. Each was taken in its easiest direction, though a real polycrystal needs the harder ones too."]}, {"quantity": "activation energy of that mover's dilute flux in the easiest direction less the perfect crystal's, in eV (with the segregation energy counted)", "methods_and_checks": ["Each activation energy counts from the lowest state in its own cell, so a boundary that binds the mover can have a higher one than the crystal and still carry more. H, B, C, N and O were made to travel only as interstitials. This sort missed its lab check, of activation energies in metals. Differences between guests in one metal were off by 0.41 eV, or 148% of their measured size. Differences between metals' self-diffusion were off by 0.50 eV, or 54% of their measured size. Most guests' measurements are of the triple product, which includes segregation, and were compared with the route's top over the guest in the perfect crystal. The median of three of our higher-energy boundaries stood for a polycrystal. Each was taken in its easiest direction, though a real polycrystal needs the harder ones too."]}]}